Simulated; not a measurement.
{"formula": "Sr3EuZr4O12", "space_group": "Pm", "property": "effective masses", "method": {"name": "r²SCAN without spin–orbit coupling or phonons, as the bare bands' conductivity masses, averaged over each edge's carriers at 300 K", "program": "The DFT code and BoltzTraP2 26.3.1", "known_error": "We have no test on magnets or on bands as narrow as its holes', whose masses depend strongly on the functional, and whose real carriers often hop as small polarons."}, "notes": ["A carrier's mass is the harmonic mean over directions.", "The distance to the next band is the least at one k-point, among the states within 0.1 eV of the edge.", "A density-of-states mass is that of one band with both spins which would hold as many carriers.", "Spin–orbit coupling on its heavy atoms can change the masses markedly.", "The moments are held in their order, which a real crystal may have lost at 300 K. Another order, even of nearly the same energy, can halve or double a heavy mass.", "Values are capped at 50 mₑ. A heavier mass is only rough, and the interpolation's noise can make it far too light.", "r²SCAN puts europium's filled 4f states too high, so the holes here may be theirs where a real crystal's aren't.", "Coordinates of k are in the reciprocal axes of the conventional cell.", "The remaining notes are on the crystal's structure and ground state.", "r²SCAN can make the volume of a compound of divalent Eu 5% too small.", "r²SCAN puts europium's filled 4f states too high, so the real gap may be much wider than r²SCAN's.", "r²SCAN can choose the wrong magnetic order, or give one to a crystal that really has none."], "caution": "Some of these results are doubtful; see the notes after them.", "values": {"electron_mass_mₑ": 0.83, "electron_masses_by_direction_mₑ": {"along b": 0.66, "at 7° from [101]": 0.85, "at 8° from [10−1]": 1.1}, "electron_density_of_states_mass_mₑ": 0.7, "effective_density_of_conduction_states_at_300_K_per_cm3": 1.5e+19, "conduction_bottom_at": "Γ", "distance_to_the_next_conduction_band_of_its_spin_eV": 0.01, "distance_to_the_conduction_bottom_of_the_other_spin_eV": 0.04, "hole_mass_mₑ": "over 50", "hole_masses_by_direction_mₑ": {"along a": "over 50", "along c": "over 50", "along b": "over 50"}, "hole_density_of_states_mass_mₑ": 37, "effective_density_of_valence_states_at_300_K_per_cm3": 5.7e+21, "valence_top_at": "zone-boundary point k = (0, 0.5, 0.5)", "distance_to_the_next_valence_band_of_its_spin_eV": 0.0, "distance_to_the_valence_top_of_the_other_spin_eV": "over 3"}, "structure": {"cell": {"a": 5.782, "b": 8.197, "c": 5.841, "beta": 90.01}, "sites": [["Sr", "1a", 0, 0, 0], ["Sr", "1a", 0.4857, 0, 0.4982], ["Sr", "1b", 0.5003, 0.5, 0.5637], ["Eu", "1b", 0.9828, 0.5, 0.0706], ["Zr", "2c", 0.4921, 0.2506, 0.0309], ["Zr", "2c", 0.9938, 0.2505, 0.5319], ["O", "1a", 0.5687, 0, 0.0486], ["O", "1a", 0.917, 0, 0.5516], ["O", "1b", 0.0702, 0.5, 0.5074], ["O", "1b", 0.4103, 0.5, 0.0118], ["O", "2c", 0.2075, 0.2094, 0.2451], ["O", "2c", 0.2814, 0.2103, 0.7432], ["O", "2c", 0.7084, 0.2914, 0.3152], ["O", "2c", 0.781, 0.2934, 0.8181]], "relaxed_in": "r²SCAN", "starting_structure": "a guess, made by putting other elements into another crystal's structure, and relaxing or resizing it with learned potentials"}, "ground_state": {"method": "r²SCAN", "program": "dft", "energy_above_hull_meV_per_atom": 1, "magnetic_order": "ferromagnetic", "kind_of_order_is_decided_in_this_method": false}, "notes_on_the_results": {"notes": ["Holes, whose edge lies at the zone-boundary point k = (0, 0.5, 0.5): 140 mₑ along a, 290 along c and 830 along b, with a harmonic mean of 260. Their density-of-states mass, that of one band with both spins which would hold as many carriers as all their valleys do, is 37.2 mₑ. At the edge's own wavevector, the next band of its spin lies 0.01 eV lower. Among the states within 0.1 eV of the edge, that vertical distance falls to zero. The other spin's edge lies about 3.91 eV lower.", "HSE06 puts the valence top at zone-boundary point k = (0, 0, 0.5), so the holes' masses may differ from these.", "The gap of these bands, 0.42 eV, is well under HSE06's, 1.96, so their edges may be other states than the real ones, or have other shapes.", "The remaining notes are on the crystal's structure and ground state.", "The magnetic order is undecided, since the lowest states are too close to rank with confidence."]}, "run_times": {"this_property": ["r²SCAN single point with band energies, 6 runs (20 atoms, 160 k-points, spin-polarised): from 41 s (bands at 1 k-point) to 3.2 min (bands at 320 k-points) on 16 vCPUs (Intel Xeon), summing to 10 min.", "BoltzTraP2, band interpolation and Boltzmann transport (20 atoms, 15 bands, 569 irreducible k-points): 9 s on 4 vCPUs (AMD EPYC).", "Together these used 2.7 vCPU-hours."]}}